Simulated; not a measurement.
{"what": "One Ar atom of 35 eV hits fluorinated monoclinic HfO₂(-111), with 18.3 F per nm², along the normal, as an ion from a plasma would", "aimed_at": "a point 0.1 Å from the highest Hf atom", "series": "Other records change one of the energy, the projectile, the angle, the aim and the surface.", "method": "Born–Oppenheimer dynamics on r²SCAN forces from plane-wave PAW DFT in VASP, at a cutoff of 400 eV, with the PAW files F_GW_new, Hf_sv_GW, O_GW_new and Ar_GW, the Γ point, Gaussian smearing of 0.08 eV and no dipole correction. Our script moved the atoms by velocity Verlet, with a varying time step. The slab was relaxed in r²SCAN, to forces of 0.04 eV/Å, and starts at rest, with no thermal or zero-point motion. The Ar arrives as a neutral atom with 35 eV far from the surface, and stands for an ion that has been neutralised on its way in. The atoms at the slab's back are on weak springs, with friction and a mass of at least 16 daltons, so that they take up the shock as a deep solid would. Atoms over 4.6 Å to the side of the first contact have a weaker friction, which takes up what would have spread sideways, unless the projectile has touched them or they're off their sites. Spin-polarised states are tried as atoms come loose. They're also tried every 70 steps while a bond is broken. If a trial's state is lower, and the atom or group that gains the moment is loose, that gets the difference back as motion, having been pulled back by too high a state. Otherwise the difference is lost. Whatever comes clear of the slab is taken out of the cell, and its energy is corrected for the rest of its way by calculating it and the slab apart. The run ends 60 fs after the last atom had 1 eV or was on its way out, or at a limit of time or steps. It goes on for up to 510 fs after the hardest collision while a halogen, or a projectile heavier than He, is driven in and most of the energy is potential, since it may then rebound. If a bond has changed, an atom other than H is over 2 Å from its place, or the slab has gained or lost an atom, it's then relaxed with its back held, which is a sudden quench.", "surface": "The slab was cut from the bulk crystal, with 3 trilayers, of which the lowest is held. Some of the top layer's O were each exchanged for two F, at places that were sought with the learned potential PET-MAD and ranked in r²SCAN+rVV10. That layer is an oxyfluoride, with about a quarter of the F below the surface. Its back has the same ending, which is held too. The cell is Hf₃₆O₄₈F₄₈, over 131 Å², and 10.8 Å thick. Here only 45 atoms count as its back, and the rest are free.", "known_errors": "This is one trajectory, and no yield or mean. The first collision changes smoothly with the aim and the energy, but what leaves and what damage stays can change wholly with a shift of a few tenths of an Å, as a real surface's vibrations would bring. The surface is undamaged, where one under a plasma is soon disordered. The electrons stay in their ground state, so an ion's neutralisation energy and any heating of the electrons are left out. Along the part of its path that lies no more than 1 Å outside the slab, Lindhard and Scharff's formula puts the projectile's loss to them at 1.4 eV (4% of its energy), which is only a rough guide for so slow an atom, and ignores the slab's gap, which should lessen it. The usual cells' sizes and frictions were tested with the learned potential NEP89 and a ZBL repulsion, on 780 impacts of Ar at 25 to 75 eV on 13 surfaces, against cells of about 800 to 1,500 atoms, which for the amorphous ones were wider but no deeper. The projectile's fate was the same in 97%, and the energy that it kept differed by a mean 0.4% of the impact's. Where either cell lost an atom off its top, both lost as many in about 70%. The counts of broken bonds differed by 28% of their mean. This sort of impact hasn't been checked against measurements.", "depths": "Depths count down from the host's top, which is the highest atom of its own elements in the slab at rest, outside any loose molecule, and are negative above that. Bonds are judged by distance.", "first_atoms_near_the_line_of_flight_in_r²SCAN": [{"atom": "F", "depth_Å": -1.78, "off_the_line_by_Å": 0.54, "bonded_to": "1 Hf", "its_shortest_bond_Å": 1.88, "Bader_charge_e": -0.63}, {"atom": "Hf", "depth_Å": 0.0, "off_the_line_by_Å": 0.1, "bonded_to": "3 O and 5 F", "its_shortest_bond_Å": 1.88, "Bader_charge_e": 2.75}, {"atom": "F", "depth_Å": 0.72, "off_the_line_by_Å": 1.97, "bonded_to": "3 Hf", "its_shortest_bond_Å": 2.18, "Bader_charge_e": -0.79}, {"atom": "O", "depth_Å": 1.71, "off_the_line_by_Å": 1.31, "bonded_to": "3 Hf", "its_shortest_bond_Å": 2.05, "Bader_charge_e": -1.29}], "outcome_in_r²SCAN": "The Ar is reflected, and keeps 4.96 eV (14.2% of its energy). Nothing else leaves within 319 fs. Once relaxed, atoms of the slab that have moved by over 1 Å: 3 F (the deepest began 0.7 Å beneath the host's top), of which 1 took a like atom's place. The furthest move is 2.55 Å. Bonds between its remaining atoms that are broken: 3 Hf–F and 2 Hf–O. New ones: 5 Hf–F and 1 Hf–O (2.19 to 2.52 Å).", "the_trajectory_in_r²SCAN": {"fs": 319, "steps": 144, "the_projectile's_greatest_depth_Å": -1.66, "its_closest_approaches_Å": {"F": 1.48, "Hf": 2.05, "O": 2.07}, "what_came_clear": [{"what": "Ar", "through": "the top", "clear_after_fs": 174, "kinetic_energy_far_away_eV": 4.96, "degrees_from_the_normal": 49, "turned_by_degrees": 131, "cost_of_the_rest_of_its_way_when_taken_out_eV": 0.01}], "greatest_kinetic_energy_of_one_of_the_slab's_atoms_eV": {"O": {"in_the_trajectory": 1.4, "from_a_head-on_collision_of_two_free_atoms": 28.59}, "Hf": {"in_the_trajectory": 2.54, "from_a_head-on_collision_of_two_free_atoms": 20.92}, "F": {"in_the_trajectory": 19.2, "from_a_head-on_collision_of_two_free_atoms": 30.58}}, "where_the_energy_is_at_the_end_eV": {"the_motion_of_all_that_left": 4.96, "the_motion_of_all_that_stayed": 9.18, "potential_energy": 11.25, "taken_up_by_friction": 9.99, "lost_by_the_total's_error": -0.39}, "some_steps": {"columns": ["fs", "the projectile's depth, Å", "its kinetic energy, eV", "its nearest atom, Å", "the slab's kinetic energy, eV", "the potential energy, eV"], "rows": [[1.0, -4.95, 35.01, "F 3.22", 0.0, 0.0], [6.0, -4.3, 34.85, "F 2.58", 0.0, 0.14], [11.0, -3.65, 32.99, "F 1.96", 0.05, 1.94], [16.5, -3.01, 22.1, "F 1.51", 2.76, 10.17], [19.1, -2.77, 15.08, "F 1.49", 7.8, 12.17], [24.9, -2.38, 9.29, "F 1.97", 19.34, 6.37], [36.0, -1.86, 5.92, "Hf 2.07", 15.24, 13.94], [49.5, -1.67, 3.65, "O 2.08", 18.82, 12.58], [78.9, -2.3, 4.38, "F 2.51", 12.88, 17.16], [106.6, -3.11, 4.89, "F 2.73", 9.4, 19.46], [146.3, -4.4, 4.99, "F 3.34", 8.88, 18.49], [172.2, -5.24, 4.98, "F 3.60", 9.61, 16.63], [214.7, null, null, null, 10.39, 14.21], [298.1, null, null, null, 9.22, 12.03]]}}, "the_hardest_collision": {"about": "The step with the greatest force on the projectile, before anything had left. Its potential energy counts from the slab at rest and the projectile far away, and is a single point in each method on r²SCAN's structures.", "fs": 19.1, "depth_Å": -2.77, "nearest_atom": "F", "distance_Å": 1.49, "r²SCAN_force_eV_per_Å": 35.5, "the_projectile's_kinetic_energy_eV": 15.08, "potential_energy_eV": {"r²SCAN": 12.17, "r²SCAN+rVV10": 12.04, "PBEsol": 11.61, "RPBE": 12.59}, "the_methods'_spread": "0.98 eV, which is 3% of the impact's energy"}, "afterwards": {"about": "The slab was relaxed in r²SCAN to forces of 0.05 eV/Å, which can leave a few tenths of an eV of strain. The lasting energy is that of this slab, and of each atom or group that was taken out, relaxed and at rest, over the untouched slab's and the free projectile's. The other methods' are single points on r²SCAN's structures.", "lasting_energy_eV (negative is downhill)": {"r²SCAN": 1.87, "r²SCAN+rVV10": 1.86, "PBEsol": 1.79, "RPBE": 1.62}, "methods_on_its_sign": "they agree", "starting_places_with_no_like_atom_within_1_Å": "2 F", "the_furthest_moves_of_over_1_Å": ["F from 0.24 0.48 1.78 to 1.26 1.87 -0.11", "F from 1.48 3.19 0.96 to 0.74 5.02 1.05", "F from 1.21 1.55 -0.72 to 1.23 0.54 -2.09"]}, "starting_structure": {"about": "36 atoms at and beneath the first contact, relaxed in r²SCAN. All places are in Cartesian Å, with x and y from the aim, and z from the host's top. The line of flight crosses x = y = 0 at z = 0.00.", "cell": [[11.87, 0.0, 0.0], [-4.945, 11.033, 0.0], [0.0, 0.0, 24.8]], "r²SCAN_gap_on_these_k-points_eV": 5.22, "atoms": ["F 0.24 0.48 1.78", "F 3.10 1.10 1.19", "F -3.17 -2.58 1.19", "F 1.48 3.19 0.96", "F 0.81 -4.17 0.96", "F -2.21 0.02 0.89", "F 1.67 -1.21 0.64", "F -3.94 2.47 0.64", "F -1.04 2.16 0.33", "Hf -0.09 -0.03 0.00", "O -0.93 -1.87 -0.09", "Hf -3.02 -1.43 -0.29", "Hf 3.25 2.25 -0.29", "Hf 0.15 3.62 -0.48", "Hf -0.51 -3.74 -0.48", "F 1.21 1.55 -0.72", "Hf 2.80 -1.57 -0.98", "Hf -2.80 2.10 -0.98", "F 1.49 -3.29 -1.08", "F -4.12 0.39 -1.08", "F 2.15 4.07 -1.09", "O 3.69 0.29 -1.21", "O -2.58 -3.39 -1.21", "O -1.92 3.96 -1.21", "O -1.66 0.37 -1.43", "O 1.05 -0.79 -1.71", "O 0.15 3.21 -2.42", "O -3.30 -1.43 -2.73", "O 2.96 2.24 -2.73", "O -2.52 2.19 -3.08", "O 3.09 -1.49 -3.08", "O -0.92 -1.66 -3.54", "Hf -2.02 0.13 -3.55", "Hf 1.03 -1.03 -3.77", "O -0.07 0.76 -3.78", "Hf 1.22 2.31 -3.97"]}, "run_times": ["r²SCAN relaxation in VASP (132 atoms): 1,731 s on 32 vCPUs (AMD EPYC).", "single points of a free atom or molecule in VASP, in several spin states (r²SCAN) (1 atoms): 32 s on 16 vCPUs (AMD EPYC).", "a leg of a r²SCAN trajectory in VASP, 4 runs (133 atoms): 1,636 to 7,748 s each on 32 vCPUs (AMD EPYC, Intel Xeon).", "single points in VASP (r²SCAN, r²SCAN+rVV10, PBEsol, RPBE), 3 runs (132 to 133 atoms): 352 to 644 s each on 32 vCPUs (AMD EPYC, Intel Xeon).", "single points of a free atom or molecule in VASP, in several spin states (r²SCAN, r²SCAN+rVV10, PBEsol, RPBE) (1 atoms): 54 s on 16 vCPUs (AMD EPYC).", "r²SCAN relaxation in VASP, after an impact (132 atoms): 5,593 s on 32 vCPUs (AMD EPYC).", "r²SCAN single point in VASP, with Bader's charges by critic2 (132 atoms): 262 s on 32 vCPUs (AMD EPYC)."]}